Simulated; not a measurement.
{"formula": "Ti8CoAg3", "space_group": "P4/mmm", "property": "magnetic ground state among collinear orders", "method": {"name": "r²SCAN", "program": "dft", "known_error": "On metals of V to Ni other than oxides and halides in our tests, it told rightly whether a magnet has a net moment or is an antiferromagnet in 82 of 96, made strong magnets' net moments 14% too large on average, and gave moments to 13 of 22 that have no magnetic order. Its competing phases and elements may have used any of our builds. Put on one zero, their energies agreed within 0.13 meV per atom in nine of ten, but about one magnetic run in fifty ended in another state."}, "notes": ["The moments are spins alone, and a site's is that within a sphere whose radius is about 0.4 of its atom's shortest bond.", "A label such as Ti1 counts that element's sites, in the structure's order.", "The polarisation is averaged over about 0.1 eV.", "Moments that are too large can reverse the polarisation's sign, as they do in iron.", "In our tests r²SCAN made most magnetic metals' net moments too large, a few by over half. A weak moment can be several times too large, and even a large one may not be real."], "caution": "Some of these results are doubtful; see the notes after them.", "values": {"magnetic_order": "ferromagnetic", "kind_of_order_is_decided_in_this_method": false, "net_moment_μB_per_formula_unit": 0.55, "magnetisation_T": 0.033, "site_moments_μB": {"Ti1": -0.06, "Ti3": -0.13, "Co": 1.19}, "spin_polarisation_at_fermi_level_percent": 4, "list_of_orders": [{"order": "spins opposed in none of the Co–Co pairs at 2.95 Å and all at 22.62 Å", "energy_meV_per_magnetic_atom": -0.9}, {"order": "parallel spins", "energy_meV_per_magnetic_atom": 0}, {"order": "spins opposed in half of the Co–Co pairs at 2.95 Å and none at 22.62 Å", "energy_meV_per_magnetic_atom": 45}, {"order": "spins opposed in 1/4 of the Co–Co pairs at 2.95 Å and all at 22.62 Å", "energy_meV_per_magnetic_atom": 46}, {"order": "spins opposed in all of the Co–Co pairs at 2.95 Å and none at 22.62 Å", "energy_meV_per_magnetic_atom": 92}]}, "structure": {"cell": {"a": 2.952, "c": 22.621}, "sites": [["Ti", "2g", 0, 0, 0.1493], ["Ti", "2g", 0, 0, 0.3285], ["Ti", "2h", 0.5, 0.5, 0.0669], ["Ti", "2h", 0.5, 0.5, 0.4103], ["Co", "1a", 0, 0, 0], ["Ag", "1b", 0, 0, 0.5], ["Ag", "2h", 0.5, 0.5, 0.2389]], "relaxed_in": "r²SCAN", "starting_structure": "a guess, made by putting other elements into another crystal's structure, and relaxing or resizing it with learned potentials"}, "ground_state": {"method": "r²SCAN", "program": "dft", "energy_above_hull_meV_per_atom": 0}, "notes_on_the_results": {"notes": ["By their coarse meshes of k-points, the list's energies can be several meV off.", "The magnetic order is undecided, since the lowest states are too close to rank with confidence. One of them has opposed spins and no net moment, and the values are for another.", "This is the lowest state found from nine collinear starts. The list's distances and energies, per Co, are from rougher runs with fewer k-points, on the structure relaxed from parallel spins. With the full k-points, and relaxed only where that promised a gain, the best other state lies within 0.1 meV per Co of it. The list leaves out further states, from +47 up."]}}